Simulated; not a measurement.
{"formula": "TlEu2Se3", "space_group": "Immm", "property": "Bader charges", "method": {"name": "r²SCAN+rVV10, with Bader's analysis of the density", "program": "our DFT code", "known_error": "In our tests on over 100 crystals, our DFT code's and VASP's mean charges of an element differed by 0.01 e in the median, and by about 0.3 e at most, in perchlorates, where our DFT code's match a calculation with all the electrons."}, "notes": ["Sites are numbered by element in the order of the structure's list, and are given only where an element's atoms differ by 0.05 e or more.", "A Bader charge is not an oxidation state: in a salt it's usually smaller, and in an alloy it also counts how the atoms share the space.", "Our own script averages the atoms' charges, and gives any maximum of the density on a bond between two like atoms of a non-metal or metalloid to those atoms.", "Electrons between the atoms, as in an electride, count as an atom's unless the density has a maximum there.", "The values leave out spin–orbit coupling.", "The remaining notes are on the crystal's structure and ground state.", "r²SCAN puts Eu's filled 4f levels too high, which narrows the gap of a compound of divalent Eu or closes it, and its volume can be 5% too small."], "caution": "The crystal's structure or ground state is in some doubt; see the notes after the results.", "values": {"mean_charges_e": {"Tl": 0.51, "Eu": 1.59, "Se": -1.23}, "charges_of_unlike_sites_e": {"Se1": -1.15, "Se2": -1.27}, "mean_basin_volumes_Å3": {"Tl": 28.3, "Eu": 20.1, "Se": 34.9}}, "structure": {"cell": {"a": 4.326, "b": 6.03, "c": 13.277}, "sites": [["Tl", "2a", 0, 0, 0], ["Eu", "4i", 0, 0, 0.3359], ["Se", "2d", 0.5, 0, 0.5], ["Se", "4j", 0.5, 0, 0.1831]], "relaxed_in": "r²SCAN+rVV10", "starting_structure": "a guess, made by putting other elements into another crystal's structure, and relaxing or resizing it with learned potentials"}, "ground_state": {"method": "r²SCAN+rVV10", "program": "our DFT code", "energy_above_hull_meV_per_atom": 5, "magnetic_order": "ferromagnetic", "kind_of_order_is_decided_in_this_method": false}, "notes_on_the_results": {"notes": ["The remaining notes are on the crystal's structure and ground state.", "The magnetic order is undecided, since the lowest states are too close to rank with confidence.", "r²SCAN+rVV10 can choose the wrong magnetic order in a metal."]}, "run_times": {"this_property": ["Our DFT code, r²SCAN+rVV10 single point with Bader charges (6 atoms, 576 k-points, spin-polarised): 44 s on 16 vCPUs (AMD EPYC)."]}}